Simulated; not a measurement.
{"series": "Adsorption of compounds of Mo on Si(100)-(2×1), with one H on each dimer atom, beyond DFT", "what_changes": "the ligands", "about": "These values are gathered from the members' own records, and the series may have further members that aren't given here. A pair of members is compared in the methods that have both. The methods disagree on it if two put it in opposite orders, each by more than any stated margin, and it's otherwise too close to tell if one is within that margin. Signs are counted likewise. A percentage is null where the mean size is within the margin. Agreement between methods doesn't show that they're right.", "quantities": [{"quantity": "adsorption energy, in eV", "methods_and_checks": ["Plane-wave PAW DFT, with one adsorbate in a periodic slab's cell. A learned potential proposed the poses, r²SCAN+rVV10 relaxed the best, and the other functionals took its lowest structure, which they relaxed again on metals and left as it was elsewhere, so another form may be lower in them. Each value is for the lowest structure found in which the adsorbate stays whole, counted from the clean slab and the free adsorbate, and is negative for binding. A member that reacted in every start, or in effect in its lowest structure, is missing. Reactions weren't searched for and no barrier was calculated, so a member with no remark on a lower product may be only metastable too. Members can also differ in their cell, as each one's coverage shows, and unlike surfaces in their slab's thickness and in how fully they're ended. The methods beyond DFT are single points on r²SCAN+rVV10's structures. The RPA takes the whole slab and PBEsol's orbitals, and rSE adds renormalised single excitations. A CCSD(T)-corrected value is RPA+rSE's on the slab, or failing that r²SCAN+rVV10's, plus CCSD(T)'s difference from it on a capped cluster."], "members": [{"member": "MoO2Cl2", "note": "0.8 per nm²; no bond to the surface; the search also met a lower product of a reaction, at -1.39 eV in r²SCAN+rVV10; in r²SCAN+rVV10 its class is unchecked against measurements; in CCSD(T) its class is unchecked against measurements", "CCSD(T)-corrected": -0.48, "RPA+rSE": -0.52, "RPA": -0.35, "r²SCAN+rVV10": -0.44, "rev-vdW-DF2": -0.39, "RPBE-D3": -0.44, "HSE06-D3": -0.65, "ωB97M-V": -0.51}, {"member": "Mo(CO)6", "note": "0.8 per nm²; no bond to the surface; in r²SCAN+rVV10 its class is unchecked against measurements; in CCSD(T) its class is unchecked against measurements", "CCSD(T)-corrected": -0.44, "RPA+rSE": -0.43, "RPA": -0.35, "r²SCAN+rVV10": -0.41, "rev-vdW-DF2": -0.37, "RPBE-D3": -0.39, "HSE06-D3": -0.55, "ωB97M-V": -0.51}], "agreement": {"margin": 0.05, "all methods": {"on_each_member's_sign": {"agree": 2, "disagree": 0}, "on_each_pair's_order": {"agree": 0, "disagree": 0, "too_close_to_tell": 1}}, "RPA+rSE against CCSD(T)-corrected": {"on_each_member's_sign": {"agree": 2, "disagree": 0}, "on_each_pair's_order": {"agree": 0, "disagree": 0, "too_close_to_tell": 1}, "mean_difference": -0.015, "mean_absolute_difference_as_percent_of_the_mean_size": 5.4, "mean_absolute_difference_in_changes_between_members_as_percent_of_their_mean_size": null}, "RPA against CCSD(T)-corrected": {"on_each_member's_sign": {"agree": 2, "disagree": 0}, "on_each_pair's_order": {"agree": 0, "disagree": 0, "too_close_to_tell": 1}, "mean_difference": 0.11, "mean_absolute_difference_as_percent_of_the_mean_size": 23.9, "mean_absolute_difference_in_changes_between_members_as_percent_of_their_mean_size": null}, "r²SCAN+rVV10 against CCSD(T)-corrected": {"on_each_member's_sign": {"agree": 2, "disagree": 0}, "on_each_pair's_order": {"agree": 0, "disagree": 0, "too_close_to_tell": 1}, "mean_difference": 0.035, "mean_absolute_difference_as_percent_of_the_mean_size": 7.6, "mean_absolute_difference_in_changes_between_members_as_percent_of_their_mean_size": null}, "rev-vdW-DF2 against CCSD(T)-corrected": {"on_each_member's_sign": {"agree": 2, "disagree": 0}, "on_each_pair's_order": {"agree": 0, "disagree": 0, "too_close_to_tell": 1}, "mean_difference": 0.08, "mean_absolute_difference_as_percent_of_the_mean_size": 17.4, "mean_absolute_difference_in_changes_between_members_as_percent_of_their_mean_size": null}, "RPBE-D3 against CCSD(T)-corrected": {"on_each_member's_sign": {"agree": 2, "disagree": 0}, "on_each_pair's_order": {"agree": 0, "disagree": 0, "too_close_to_tell": 1}, "mean_difference": 0.045, "mean_absolute_difference_as_percent_of_the_mean_size": 9.8, "mean_absolute_difference_in_changes_between_members_as_percent_of_their_mean_size": null}, "HSE06-D3 against CCSD(T)-corrected": {"on_each_member's_sign": {"agree": 2, "disagree": 0}, "on_each_pair's_order": {"agree": 0, "disagree": 0, "too_close_to_tell": 1}, "mean_difference": -0.14, "mean_absolute_difference_as_percent_of_the_mean_size": 30.4, "mean_absolute_difference_in_changes_between_members_as_percent_of_their_mean_size": null}, "ωB97M-V against CCSD(T)-corrected": {"on_each_member's_sign": {"agree": 2, "disagree": 0}, "on_each_pair's_order": {"agree": 0, "disagree": 0, "too_close_to_tell": 1}, "mean_difference": -0.05, "mean_absolute_difference_as_percent_of_the_mean_size": 10.9, "mean_absolute_difference_in_changes_between_members_as_percent_of_their_mean_size": null}}}]}